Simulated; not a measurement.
{"material": "R-3m Sb(0001) on Pm-3m LaAlO₃(110)", "family": "metals on semiconductors and insulators", "design": {"substrate": "LaAlO3 Pm-3m", "film": "Sb", "fit": 1}, "method": "One abrupt interface between two stoichiometric slabs in vacuum, at 0 K, with the film strained to the substrate. Indices are on the axes of each space group's standard setting. Each crystal was relaxed beforehand in r²SCAN+rVV10 in VASP. The learned potential PET-MAD ranked its faces and endings, and with D3 chose the arrangement, and but for magnetic metals and some other magnets set the film's thinning and inner displacements and each slab's far face, which DFT holds as they are. r²SCAN+rVV10 in our DFT code (PAW, 480 eV, dipole correction) relaxed up to 6 Å on each side of the interface, and the same atoms of each slab alone, for up to three pairs of endings. The values are those of the pair with the highest work of separation less the cost of its two cuts, which is the potential's less what the bare slabs gain in DFT. Band edges are those of the unstrained bulk crystals in HSE06, plus any spin–orbit shift from r²SCAN in VASP, lined up by the atoms' potentials in each slab's middle, and followed to the interface along any field there.", "check_against_measurements": {"summary": "The barriers were compared with published measurements on 249 pairs, whatever face was measured and with a pair's two barriers related by its measured gap, and were 0.45 eV off for electrons and 0.53 for holes (root mean square), with the largest misses on wide gaps. Their differences between two substrates under one metal beat predicting none, though for electrons only narrowly without the gaps of over 5 eV, but those between two metals on one substrate didn't: they were 0.44 eV off against 0.38, though 70% of those measured at 0.2 eV or more had the right sign. The works were compared with those of 62 pairs, mostly from liquid drops on ceramics or glass and then raised by 28% (the median by which the solid metals' calculated surface energies exceed their liquids' measured surface tensions), and were 0.76 J/m² too high on average, most of all on nitrides, SiC and diamond, and their differences were worse than predicting none (1.04 against 0.54 J/m²). The dipole is unchecked. Where two metals' barriers were calculated to differ by 0.65 eV or more, the measured difference was typically a third of that, so a ranking of metals is the calculation's, and may not hold in real contacts. The 25 electron barriers that were calculated at 0.6 eV or less, with 1.5 eV or more for holes, were 0.5 eV too low on average. About a fifth of the library was added after this comparison: most of its magnets, ordered alloys and semimetals, every crystal of over 24 atoms, and those with Pr, Nd or a noble gas. Eleven electron barriers with those metals, seven of them Cr's, were then 0.77 eV off, or 0.43 without Cr on BN, which was 2.2 eV too low. Three more were stopped unfinished.", "properties": {"electron barrier": {"bar": "missed, with an error in a change of substrate of 0.63 eV, against a bar of 0.40 and 1.31 for predicting no change", "least_change_taken_as_resolved": "0.65 eV"}, "hole barrier": {"bar": "missed, with an error in a change of substrate of 0.80 eV, against a bar of 0.40 and 1.71 for predicting no change", "least_change_taken_as_resolved": "0.8 eV"}}, "failed": {"a barrier's change between two metals on one substrate": "an error of 0.44 eV, against a bar of 0.40 and 0.38 for predicting no change", "work of separation": "an error in a change of 1.04 J/m², against a bar of 0.45 and 0.54 for predicting no change"}}, "known_limit": "Against measurements of liquid metals on crystals with a gap, this method's works of separation did worse than predicting no change. They are those of ideal, clean faces, and can be many times the measured ones, above all on diamond, SiC and nitrides.", "warnings": ["Nothing tests how far the two crystals would react in time, or whether this interface could be grown. Other faces, endings or oxygen contents can give very different values."], "caution": "Some of these results are doubtful; see the notes after them.", "substrate": {"formula": "LaAlO3", "space_group": "Pm-3m", "lattice_lengths_A": [3.775, 3.775, 3.775], "face": "(110)", "cells_in_the_ending": 1, "outer_planes_before_relaxing": "O, LaAlO at 1.3 Å, O₂ at 2.7 Å (the cut goes through a plane of O₂, and leaves it partly filled, with O)", "on_the_relaxed_bare_face": "each element's outermost atom lies at a depth of 0.0 Å for O, 0.9 Å for La and 1.1 Å for Al", "hse06_gap_eV": 4.87, "r2scan_rvv10_gap_without_spin_orbit_coupling_eV": 4.0, "spin_orbit_coupling_included": true, "bare_ionisation_energy_eV": 7.39, "bare_electron_affinity_eV": 2.52}, "film": {"formula": "Sb", "space_group": "R-3m", "lattice_lengths_A": [4.33, 4.33, 11.337], "face": "(0001)", "cells_in_the_ending": 1, "outer_planes_before_relaxing": "Sb, Sb at 1.5 Å", "note": "The lattice lengths are the unstrained crystal's, and the bare levels the strained film's.", "bare_work_function_eV": 4.25}, "fit": "5 cells of Sb(0001) on 4 of LaAlO₃(110), with [10-10] along [001], in 80.6 Å² and 180 atoms; the film is strained by +0.7% and −1.4% in the plane and +0.4% along its normal", "values": {"electron_barrier_eV": 1.68, "hole_barrier_eV": 3.19, "work_of_separation_J_per_m2": 0.4, "shortest_distance_across_A": 3.12, "interface_dipole_eV": 0.04}, "standard_errors": {}, "definitions": {"electron_barrier_eV": "The substrate's conduction edge less the Fermi level.", "hole_barrier_eV": "The Fermi level less the substrate's valence edge.", "work_of_separation_J_per_m2": "The energy to part the interface into two relaxed slabs, with the film still strained.", "shortest_distance_across_A": "The shortest distance between an atom of the substrate and one of the film.", "interface_dipole_eV": "How far joining raises the film's levels against the substrate's, from where a common vacuum level puts them."}, "search": ["the learned potential PET-MAD, with D3's dispersion, relaxed 32 placings, and has a work of separation of 0.53 J/m² for this one", "LaAlO₃ ends, before relaxing and in one cell of its face, in O, LaAlO at 1.3 Å, O₂ at 2.7 Å (the cut goes through a plane of O₂, and leaves it partly filled, with O)", "Sb ends, before relaxing and in one cell of its face, in Sb, Sb at 1.5 Å"], "other_endings": [], "bonding": "shortest distance across 3.12 Å (Sb–O, the film's atom first); contacts within 1.17 times their covalent radii and 0.7 Å of both atoms' shortest: Sb–La 5.0 per nm² at 3.52–3.90 Å", "structure": {"cell_A": [[-7.55, 0.0, 0.0], [-3.775, -10.677, 0.0], [0.0, 0.0, 48.0]], "symbols": "O La Al O O O La Al O O O La Al O O O La Al O O O La Al O O O La Al O O O La Al O O O La Al O O O La Al O O O La Al O O O La Al O O O La Al O O O La Al O O O La Al O O O La Al O O O La Al O O O La Al O O O La Al O O O La Al O O O La Al O O O La Al O O O La Al O O O La Al O O O La Al O O O La Al O O O La Al O O O La Al O O O La Al O O Sb Sb Sb Sb Sb Sb Sb Sb Sb Sb Sb Sb Sb Sb Sb Sb Sb Sb Sb Sb Sb Sb Sb Sb Sb Sb Sb Sb Sb Sb Sb Sb Sb Sb Sb Sb Sb Sb Sb Sb", "substrate_atoms": 140, "positions_from_the_learned_potential_A": [[-5.66, -1.01, 7.29], [-7.55, -0.06, 8.25], [-5.66, -2.51, 8.36], [-7.55, -2.81, 8.19], [-5.66, -4.06, 9.5], [-5.66, -1.44, 9.81], [-7.55, -2.69, 11.0], [-9.44, -10.67, 10.97], [-3.77, -10.66, 10.97], [-5.66, -1.27, 12.38], [-5.66, -3.96, 12.27], [-7.55, -5.34, 13.65], [-5.66, -2.67, 13.65], [-7.55, -2.67, 13.65], [-5.66, -4.0, 14.98], [-5.66, -1.33, 14.98], [-7.55, -2.67, 16.32], [-5.66, -5.34, 16.32], [-7.55, -5.34, 16.32], [-5.66, -1.33, 17.65], [-5.66, -4.0, 17.65], [-7.55, -5.34, 18.99], [-5.66, -2.67, 18.99], [-7.55, -2.67, 18.99], [-5.66, -3.96, 20.38], [-5.67, -1.28, 20.26], [-7.55, -2.69, 21.62], [-5.66, -5.34, 21.67], [-7.55, -5.32, 21.65], [-5.71, -1.45, 22.82], [-5.67, -4.09, 23.17], [-7.55, -5.42, 24.39], [-5.67, -2.54, 24.26], [-7.55, -2.82, 24.44], [-5.65, -1.09, 25.38], [-1.89, -1.01, 7.29], [-3.77, -0.06, 8.25], [-1.89, -2.51, 8.36], [-3.77, -2.81, 8.19], [-1.89, -4.06, 9.5], [-1.89, -1.44, 9.81], [-3.78, -2.69, 11.0], [-5.66, -10.67, 10.97], [-7.55, -10.66, 10.97], [-1.89, -1.27, 12.38], [-1.89, -3.96, 12.27], [-3.77, -5.34, 13.65], [-1.89, -2.67, 13.65], [-3.77, -2.67, 13.65], [-1.89, -4.0, 14.98], [-1.89, -1.33, 14.98], [-3.77, -2.67, 16.32], [-1.89, -5.34, 16.32], [-3.77, -5.34, 16.32], [-1.89, -1.33, 17.65], [-1.89, -4.0, 17.65], [-3.77, -5.34, 18.99], [-1.89, -2.67, 18.99], [-3.77, -2.67, 18.99], [-1.89, -3.95, 20.38], [-1.88, -1.27, 20.25], [-3.78, -2.69, 21.64], [-1.89, -5.34, 21.67], [-3.77, -5.32, 21.68], [-1.84, -1.46, 22.81], [-1.87, -4.1, 23.17], [-3.77, -5.4, 24.41], [-1.88, -2.54, 24.25], [-3.77, -2.76, 24.32], [-1.9, -1.07, 25.35], [-5.66, -6.35, 7.29], [-7.55, -5.4, 8.25], [-5.66, -7.85, 8.36], [-7.55, -8.15, 8.19], [-5.66, -9.4, 9.5], [-5.66, -6.78, 9.81], [-7.55, -8.03, 11.0], [-5.66, -5.33, 10.97], [-7.55, -5.32, 10.97], [-5.66, -6.61, 12.38], [-5.66, -9.3, 12.27], [-3.77, 0.0, 13.65], [-5.66, -8.01, 13.65], [-7.55, -8.01, 13.65], [-5.66, -9.34, 14.98], [-5.66, -6.67, 14.98], [-7.55, -8.01, 16.32], [-1.89, 0.0, 16.32], [-3.77, 0.0, 16.32], [-5.66, -6.67, 17.65], [-5.66, -9.34, 17.65], [-3.77, 0.0, 18.99], [-5.66, -8.01, 18.99], [-7.55, -8.01, 18.99], [-5.67, -9.29, 20.38], [-5.66, -6.61, 20.26], [-7.55, -8.03, 21.63], [-1.89, -0.0, 21.66], [-3.78, -0.01, 21.67], [-5.67, -6.79, 22.82], [-5.67, -9.43, 23.16], [-3.78, -0.07, 24.4], [-5.66, -7.88, 24.25], [-7.55, -8.11, 24.39], [-5.63, -6.42, 25.37], [-9.44, -6.35, 7.29], [-3.77, -5.4, 8.25], [-9.44, -7.85, 8.36], [-3.77, -8.15, 8.19], [-9.44, -9.4, 9.5], [-9.44, -6.78, 9.81], [-3.78, -8.03, 11.0], [-1.89, -5.33, 10.97], [-3.77, -5.32, 10.97], [-9.44, -6.61, 12.38], [-9.44, -9.3, 12.27], [0.0, 0.0, 13.65], [-9.44, -8.01, 13.65], [-3.77, -8.01, 13.65], [-9.44, -9.34, 14.98], [-9.44, -6.67, 14.98], [-3.77, -8.01, 16.32], [-5.66, 0.0, 16.32], [0.0, 0.0, 16.32], [-9.44, -6.67, 17.65], [-9.44, -9.34, 17.65], [0.0, 0.0, 18.99], [-9.44, -8.01, 18.99], [-3.77, -8.01, 18.99], [-9.42, -9.29, 20.38], [-9.44, -6.61, 20.25], [-3.78, -8.02, 21.63], [-5.66, -0.0, 21.66], [-3.77, -10.63, 21.66], [-9.43, -6.79, 22.81], [-9.42, -9.43, 23.16], [-7.55, -0.07, 24.36], [-9.44, -7.88, 24.25], [-3.78, -8.15, 24.35], [-9.47, -6.43, 25.37], [-6.3, -3.52, 40.71], [-7.57, -5.65, 39.21], [-1.31, -3.52, 36.87], [-2.58, -5.65, 35.38], [-7.61, -5.66, 33.1], [-1.34, -3.53, 31.6], [-6.34, -3.5, 29.29], [-7.67, -5.61, 27.83], [-2.52, -5.65, 40.71], [-3.8, -7.79, 39.21], [-5.09, -5.66, 36.87], [-6.36, -7.79, 35.38], [-3.83, -7.79, 33.1], [-5.11, -5.65, 31.61], [-2.64, -5.67, 29.26], [-3.88, -7.81, 27.71], [-10.07, -9.92, 40.71], [-7.57, -1.38, 39.21], [-5.09, -9.93, 36.87], [-2.58, -1.38, 35.38], [-7.61, -1.39, 33.1], [-5.11, -9.93, 31.61], [-10.16, -9.93, 29.28], [-7.65, -1.39, 27.74], [-6.3, -7.79, 40.71], [-7.57, -9.92, 39.21], [-8.86, -7.79, 36.87], [-10.13, -9.92, 35.38], [-7.61, -9.93, 33.1], [-8.88, -7.8, 31.6], [-6.36, -7.78, 29.26], [-7.66, -9.9, 27.81], [-2.52, -1.38, 40.71], [-3.8, -3.52, 39.21], [-5.09, -1.39, 36.87], [-6.36, -3.52, 35.38], [-3.83, -3.52, 33.1], [-5.11, -1.38, 31.6], [-2.6, -1.4, 29.22], [-3.88, -3.56, 27.73]], "relaxed_positions_A": [[-5.66, -1.01, 7.29], [-7.55, -0.06, 8.25], [-5.66, -2.51, 8.36], [-7.55, -2.81, 8.19], [-5.66, -4.06, 9.5], [-5.66, -1.44, 9.81], [-7.55, -2.69, 11.0], [-9.44, -10.67, 10.97], [-3.77, -10.66, 10.97], [-5.66, -1.27, 12.38], [-5.66, -3.96, 12.27], [-7.55, -5.34, 13.65], [-5.66, -2.67, 13.65], [-7.55, -2.67, 13.65], [-5.66, -4.0, 14.98], [-5.66, -1.33, 14.98], [-7.55, -2.67, 16.32], [-5.66, -5.34, 16.32], [-7.55, -5.34, 16.32], [-5.66, -1.33, 17.65], [-5.66, -4.0, 17.65], [-7.55, -5.34, 18.99], [-5.66, -2.67, 18.99], [-7.55, -2.67, 18.99], [-5.66, -3.95, 20.39], [-5.67, -1.27, 20.26], [-7.55, -2.7, 21.64], [-5.66, -5.34, 21.67], [-7.55, -5.32, 21.66], [-5.71, -1.45, 22.83], [-5.68, -4.08, 23.18], [-7.55, -5.4, 24.42], [-5.67, -2.52, 24.27], [-7.55, -2.82, 24.45], [-5.66, -1.07, 25.38], [-1.89, -1.01, 7.29], [-3.77, -0.06, 8.25], [-1.89, -2.51, 8.36], [-3.77, -2.81, 8.19], [-1.89, -4.06, 9.5], [-1.89, -1.44, 9.81], [-3.78, -2.69, 11.0], [-5.66, -10.67, 10.97], [-7.55, -10.66, 10.97], [-1.89, -1.27, 12.38], [-1.89, -3.96, 12.27], [-3.77, -5.34, 13.65], [-1.89, -2.67, 13.65], [-3.77, -2.67, 13.65], [-1.89, -4.0, 14.98], [-1.89, -1.33, 14.98], [-3.77, -2.67, 16.32], [-1.89, -5.34, 16.32], [-3.77, -5.34, 16.32], [-1.89, -1.33, 17.65], [-1.89, -4.0, 17.65], [-3.77, -5.34, 18.99], [-1.89, -2.67, 18.99], [-3.77, -2.67, 18.99], [-1.89, -3.94, 20.39], [-1.88, -1.26, 20.25], [-3.78, -2.69, 21.66], [-1.89, -5.34, 21.67], [-3.78, -5.31, 21.69], [-1.84, -1.46, 22.82], [-1.88, -4.09, 23.18], [-3.78, -5.38, 24.42], [-1.88, -2.52, 24.26], [-3.77, -2.76, 24.34], [-1.89, -1.06, 25.36], [-5.66, -6.35, 7.29], [-7.55, -5.4, 8.25], [-5.66, -7.85, 8.36], [-7.55, -8.15, 8.19], [-5.66, -9.4, 9.5], [-5.66, -6.78, 9.81], [-7.55, -8.03, 11.0], [-5.66, -5.33, 10.97], [-7.55, -5.32, 10.97], [-5.66, -6.61, 12.38], [-5.66, -9.3, 12.27], [-3.77, 0.0, 13.65], [-5.66, -8.01, 13.65], [-7.55, -8.01, 13.65], [-5.66, -9.34, 14.98], [-5.66, -6.67, 14.98], [-7.55, -8.01, 16.32], [-1.89, 0.0, 16.32], [-3.77, 0.0, 16.32], [-5.66, -6.67, 17.65], [-5.66, -9.34, 17.65], [-3.77, 0.0, 18.99], [-5.66, -8.01, 18.99], [-7.55, -8.01, 18.99], [-5.67, -9.28, 20.39], [-5.66, -6.6, 20.26], [-7.55, -8.03, 21.65], [-1.89, -0.0, 21.67], [-3.78, -0.0, 21.68], [-5.66, -6.79, 22.82], [-5.68, -9.42, 23.17], [-3.78, -0.05, 24.44], [-5.66, -7.86, 24.26], [-7.55, -8.11, 24.41], [-5.64, -6.4, 25.37], [-9.44, -6.35, 7.29], [-3.77, -5.4, 8.25], [-9.44, -7.85, 8.36], [-3.77, -8.15, 8.19], [-9.44, -9.4, 9.5], [-9.44, -6.78, 9.81], [-3.78, -8.03, 11.0], [-1.89, -5.33, 10.97], [-3.77, -5.32, 10.97], [-9.44, -6.61, 12.38], [-9.44, -9.3, 12.27], [0.0, 0.0, 13.65], [-9.44, -8.01, 13.65], [-3.77, -8.01, 13.65], [-9.44, -9.34, 14.98], [-9.44, -6.67, 14.98], [-3.77, -8.01, 16.32], [-5.66, 0.0, 16.32], [0.0, 0.0, 16.32], [-9.44, -6.67, 17.65], [-9.44, -9.34, 17.65], [0.0, 0.0, 18.99], [-9.44, -8.01, 18.99], [-3.77, -8.01, 18.99], [-9.43, -9.28, 20.39], [-9.44, -6.6, 20.25], [-3.78, -8.03, 21.64], [-5.66, -0.0, 21.67], [-3.77, -10.62, 21.67], [-9.43, -6.79, 22.82], [-9.42, -9.42, 23.17], [-7.55, -0.05, 24.39], [-9.44, -7.86, 24.26], [-3.78, -8.15, 24.38], [-9.47, -6.41, 25.37], [-6.31, -3.51, 40.81], [-7.58, -5.65, 39.3], [-1.32, -3.51, 36.97], [-2.59, -5.65, 35.47], [-7.62, -5.65, 33.2], [-1.33, -3.52, 31.69], [-6.36, -3.5, 29.43], [-7.65, -5.62, 27.93], [-2.53, -5.65, 40.81], [-3.8, -7.78, 39.3], [-5.09, -5.65, 36.97], [-6.36, -7.78, 35.47], [-3.84, -7.79, 33.2], [-5.11, -5.65, 31.69], [-2.62, -5.67, 29.39], [-3.87, -7.82, 27.84], [-10.08, -9.92, 40.81], [-7.58, -1.37, 39.3], [-5.09, -9.92, 36.97], [-2.59, -1.38, 35.47], [-7.62, -1.38, 33.2], [-5.11, -9.93, 31.69], [-10.17, -9.93, 29.43], [-7.63, -1.39, 27.87], [-6.31, -7.78, 40.81], [-7.58, -9.92, 39.3], [-8.87, -7.78, 36.97], [-10.14, -9.92, 35.47], [-7.62, -9.92, 33.2], [-8.88, -7.8, 31.69], [-6.36, -7.78, 29.38], [-7.66, -9.91, 27.92], [-2.53, -1.38, 40.81], [-3.8, -3.51, 39.3], [-5.09, -1.38, 36.97], [-6.36, -3.51, 35.47], [-3.84, -3.51, 33.2], [-5.1, -1.38, 31.69], [-2.6, -1.39, 29.35], [-3.87, -3.55, 27.86]], "largest_force_eV_per_A": 0.01}, "notes_on_the_results": {"warnings": ["LaAlO₃'s bare levels, and so the dipole, are those of its partly filled plane, and may be far from a real surface's. So may the line-up, where the crystals hardly bond.", "Sb has few states at its Fermi level, which its faces, strain or doping can therefore move, and it's calculated without spin–orbit coupling."]}, "run_times": ["structure search with the learned potential PET-MAD and D3 (180 atoms): 508 s on 16 vCPUs (AMD EPYC).", "r²SCAN+rVV10 potentials and edges of a bulk crystal in our DFT code (5 atoms): 4 s on 16 vCPUs (AMD EPYC).", "HSE06 band edges of a bulk crystal in our DFT code (5 atoms): 5 s on 16 vCPUs (AMD EPYC).", "r²SCAN+rVV10 relaxation of a slab in our DFT code, 3 runs (40 to 180 atoms): 29 to 739 s each on 16 vCPUs (AMD EPYC, Intel Xeon).", "r²SCAN+rVV10 single point of a slab in our DFT code, 2 runs (140 to 180 atoms): 314 to 1,325 s each on 60 vCPUs (AMD EPYC, Intel Xeon).", "r²SCAN+rVV10 single point of a slab in our DFT code (40 atoms): 90 s on 16 vCPUs (AMD EPYC)."]}